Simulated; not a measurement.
{"series": "Adsorption of NO on hydroxylated (0001) faces of semiconductors", "what_changes": "the compound", "about": "These values are gathered from the members' own records, and the series may have further members that aren't given here. A pair of members is compared in the methods that have both. The methods disagree on it if two put it in opposite orders, each by more than any stated margin, and it's otherwise too close to tell if one is within that margin. Signs are counted likewise. A percentage is null where the mean size is within the margin. Agreement between methods doesn't show that they're right.", "quantities": [{"quantity": "adsorption energy, in eV", "methods_and_checks": ["Plane-wave PAW DFT, with one adsorbate in a periodic slab's cell. A learned potential proposed the poses, r²SCAN+rVV10 relaxed the best, and the other functionals took its lowest structure, which they relaxed again on metals and left as it was elsewhere, so another form may be lower in them. Each value is for the lowest structure found in which the adsorbate stays whole, counted from the clean slab and the free adsorbate, and is negative for binding. A member that reacted in every start, or in effect in its lowest structure, is missing. Reactions weren't searched for and no barrier was calculated, so a member with no remark on a lower product may be only metastable too. Members can also differ in their cell, as each one's coverage shows, and unlike surfaces in their slab's thickness and in how fully they're ended."], "members": [{"member": "4H-SiC(0001), with one OH on each top Si atom", "note": "1.0 per nm²; no bond to the surface; its class is unchecked against measurements", "r²SCAN+rVV10": -0.17, "rev-vdW-DF2": -0.13, "RPBE-D3": -0.13, "HSE06-D3": -0.13, "ωB97M-V": -0.15}, {"member": "GaN(0001), with OH on three in four of the top Ga atoms and H₂O on the rest", "note": "1.0 per nm²; hydrogen-bonded; counted from a metastable form of the clean slab; its class is unchecked against measurements", "r²SCAN+rVV10": -0.22, "rev-vdW-DF2": -0.22, "RPBE-D3": -0.18, "HSE06-D3": -0.18, "ωB97M-V": -0.16}, {"member": "hydroxylated wurtzite ZnO(0001), with 5.6 bridging OH per nm²", "note": "0.9 per nm²; N bonded to the surface's O at 1.29 Å, with 5 Zn–O and 1 O–H bonds of the slab opened; on a denser k-mesh than usual; this state may have a partly filled band, so its energy may depend more than usual on the coverage; its class is unchecked against measurements; its own record has a doubt", "r²SCAN+rVV10": -0.42, "rev-vdW-DF2": -0.78, "RPBE-D3": -0.63}], "agreement": {"margin": 0.05, "all methods": {"on_each_member's_sign": {"agree": 3, "disagree": 0}, "on_each_pair's_order": {"agree": 2, "disagree": 0, "too_close_to_tell": 1}}, "rev-vdW-DF2 against r²SCAN+rVV10": {"on_each_member's_sign": {"agree": 3, "disagree": 0}, "on_each_pair's_order": {"agree": 2, "disagree": 0, "too_close_to_tell": 1}, "mean_difference": -0.107, "mean_absolute_difference_as_percent_of_the_mean_size": 49.4, "mean_absolute_difference_in_changes_between_members_as_percent_of_their_mean_size": 160.0}, "RPBE-D3 against r²SCAN+rVV10": {"on_each_member's_sign": {"agree": 3, "disagree": 0}, "on_each_pair's_order": {"agree": 2, "disagree": 0, "too_close_to_tell": 1}, "mean_difference": -0.0433, "mean_absolute_difference_as_percent_of_the_mean_size": 35.8, "mean_absolute_difference_in_changes_between_members_as_percent_of_their_mean_size": 100.0}, "HSE06-D3 against r²SCAN+rVV10": {"on_each_member's_sign": {"agree": 2, "disagree": 0}, "on_each_pair's_order": {"agree": 0, "disagree": 0, "too_close_to_tell": 1}, "mean_difference": 0.04, "mean_absolute_difference_as_percent_of_the_mean_size": 20.5, "mean_absolute_difference_in_changes_between_members_as_percent_of_their_mean_size": null}, "ωB97M-V against r²SCAN+rVV10": {"on_each_member's_sign": {"agree": 2, "disagree": 0}, "on_each_pair's_order": {"agree": 0, "disagree": 0, "too_close_to_tell": 1}, "mean_difference": 0.04, "mean_absolute_difference_as_percent_of_the_mean_size": 20.5, "mean_absolute_difference_in_changes_between_members_as_percent_of_their_mean_size": null}}}]}